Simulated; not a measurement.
{"formula": "SrSnTe2", "space_group": "P2_1/c", "property": "orbital make-up of the electronic states", "method": {"name": "r²SCAN+rVV10, with Löwdin's projections of the states", "program": "our DFT code", "known_error": "In our tests on 61 crystals, our DFT code and VASP agreed within 0.05 eV on a centre and 1 point on a share nine times in ten, but another choice of orbitals often changes a share by 10 to 60% of itself, and typically moves a centre by 0.1 eV, or by 0.3 for an early metal's d and 0.7 for a metal's p."}, "notes": ["Our DFT code projects the states on free atoms' orbitals, made orthogonal by Löwdin's method, and our own script averages over energy, so counts and shares are approximate.", "A shell's centre is the mean energy of the middle 80% of its filled states, over all its element's atoms, and its marks are the means around their 10% and 90% points. Its count includes its share of the bonds, so a formally empty shell has one too.", "Energies are from the valence-band top, and states are counted down to −17 eV. A shell may have gaps between its marks, so its centre is a mean and needn't be a level. Weight in a distant band can pull a mark far out, and the centre too.", "The shares of the highest filled and the lowest empty state are means over any states that are degenerate with them. Those within 0.3 eV can differ, since a flatter band nearby can outweigh that state.", "The rest of the states lies in shells that aren't named, such as most elements' outer s, or in no orbital, as between the atoms. Most metals' empty p shells aren't projected on, so their neighbours' counts and shares take in part of that weight.", "The empty d shell of Sr is projected on for the shares, and not for the counts.", "The d shell of Sr is wide enough to take in part of the neighbours' states, so its weight in the filled states can be too high.", "These states are calculated without spin–orbit coupling, which would split Sn 5p and Te 5p.", "The remaining notes are on the crystal's structure and ground state.", "Without spin–orbit coupling, a narrow gap in r²SCAN+rVV10 of a compound of Sb, Te, Hg or Tl can be too wide as well as too narrow.", "With spin–orbit coupling a gap in r²SCAN+rVV10 is usually too narrow, so it needn't be nearer the real one than the gap without."], "caution": "The crystal's structure or ground state is in some doubt; see the notes after the results.", "values": {"filled_shells": {"Sn 5s": {"electrons_per_atom": 1.9, "centre_eV": -6.11, "lower_mark_eV": -9.1, "upper_mark_eV": -1.0}, "Sn 5p": {"electrons_per_atom": 2.0, "centre_eV": null, "lower_mark_eV": null, "upper_mark_eV": -1.2}, "Te 5s": {"electrons_per_atom": 1.8, "centre_eV": -10.95, "lower_mark_eV": -11.5, "upper_mark_eV": -9.0}, "Te 5p": {"electrons_per_atom": 4.9, "centre_eV": -2.32, "lower_mark_eV": -4.2, "upper_mark_eV": -1.2}}, "shares_within_0.3_eV_of_the_valence_band_top_percent": {"Te 5p": 45, "Sn 5s": 29, "Sn 5p": 13, "Sr 4d": 10, "Te 5s": 1, "the rest": 1}, "shares_within_0.3_eV_of_the_conduction_band_bottom_percent": {"Sn 5p": 78, "Te 5s": 9, "Te 5p": 5, "Sr 4d": 3, "Sn 5s": 2, "the rest": 4}, "shares_of_the_highest_filled_state_percent": {"Te 5p": 40, "Sn 5s": 35, "Sr 4d": 14, "Sn 5p": 8, "the rest": 1}, "shares_of_the_lowest_empty_state_percent": {"Sn 5p": 77, "Te 5s": 12, "Te 5p": 3, "Sr 4d": 3, "Sn 5s": 1, "the rest": 4}}, "structure": {"cell": {"a": 6.589, "b": 13.169, "c": 6.557, "beta": 89.88}, "sites": [["Sr", "4e", 0.0025, 0.1246, 0.2511], ["Sn", "4e", 0.5193, 0.639, 0.7658], ["Te", "4e", 0.023, 0.1259, 0.7503], ["Te", "4e", 0.4994, 0.6323, 0.235]], "relaxed_in": "r²SCAN+rVV10", "starting_structure": "a guess, made by putting other elements into a known structure and scaling its cell"}, "ground_state": {"method": "r²SCAN+rVV10", "program": "our DFT code", "energy_above_hull_meV_per_atom": 24, "magnetic_order": "none"}, "notes_on_the_results": {"notes": ["Part of Sn 5p lies far down, among the s bands, which pull its lower mark down to −9.5 eV, and can pull its centre too, which comes out at −3.34 eV, so neither is given as a value.", "The remaining notes are on the crystal's structure and ground state.", "The crystal's relaxation moved far from the starting structure."]}, "run_times": {"this_property": ["Our DFT code, r²SCAN+rVV10 single point with density of states, 2 runs (16 atoms, 75 k-points, 405-point k-mesh for the density of states): 1.7 to 2.8 min each on 16 vCPUs (Intel Xeon).", "Of these, the runs added for the analysis of the shells (methods run: r²SCAN+rVV10) used 27 vCPU-minutes.", "Of these, the runs added for the analysis of the band edges (methods run: r²SCAN+rVV10) used 44 vCPU-minutes.", "A calculation may also rest on runs that weren't added for it."]}}